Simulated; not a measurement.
{"formula": "Cs4OF2", "space_group": "Pbam", "property": "orbital make-up of the electronic states", "method": {"name": "r²SCAN+rVV10, with Löwdin's projections of the states", "program": "our DFT code", "known_error": "In our tests on 61 crystals, our DFT code and VASP agreed within 0.05 eV on a centre and 1 point on a share nine times in ten, but another choice of orbitals often changes a share by 10 to 60% of itself, and typically moves a centre by 0.1 eV, or by 0.3 for an early metal's d and 0.7 for a metal's p."}, "notes": ["Our DFT code projects the states on free atoms' orbitals, made orthogonal by Löwdin's method, and our own script averages over energy, so counts and shares are approximate.", "A shell's centre is the mean energy of the middle 80% of its filled states, over all its element's atoms, and its marks are the means around their 10% and 90% points. Its count includes its share of the bonds, so a formally empty shell has one too.", "What a shell has below the lowest energy that is counted, as in the 2s bands of N, O and F, is left out, so its count can be short.", "Energies are from the valence-band top, and states are counted down to −12 eV, or −17 for Cs 5p. A shell may have gaps between its marks, so its centre is a mean and needn't be a level. Weight in a distant band can pull a mark far out, and the centre too.", "The shares of the highest filled and the lowest empty state are means over any states that are degenerate with them. Those within 0.3 eV can differ, since a flatter band nearby can outweigh that state.", "The empty d shell of Cs isn't projected on, so the other atoms' shares take in part of that weight.", "These states are calculated without spin–orbit coupling, which would split Cs 5p.", "The remaining notes are on the crystal's structure and ground state.", "The gap in r²SCAN+rVV10 is typically 20 to 30% too narrow, by our tests."], "caution": "Some of these results are doubtful; see the notes after them.", "values": {"filled_shells": {"Cs 5p": {"electrons_per_atom": 5.9, "centre_eV": -8.5, "lower_mark_eV": -9.3, "upper_mark_eV": -7.9}, "O 2p": {"electrons_per_atom": 5.4, "centre_eV": -0.21, "lower_mark_eV": -0.9, "upper_mark_eV": -0.1}, "F 2p": {"electrons_per_atom": 5.8, "centre_eV": -3.67, "lower_mark_eV": -4.1, "upper_mark_eV": -3.4}}, "shares_within_0.3_eV_of_the_valence_band_top_percent": {"O 2p": 88, "the rest": 12}, "shares_within_0.3_eV_of_the_conduction_band_bottom_percent": {"O 2p": 2, "the rest": 98}, "shares_of_the_highest_filled_state_percent": {"O 2p": 90, "the rest": 10}, "shares_of_the_lowest_empty_state_percent": {"the rest": 100}}, "structure": {"cell": {"a": 7.493, "b": 12.502, "c": 4.236}, "sites": [["Cs", "4g", 0.1221, 0.2097, 0], ["Cs", "4h", 0.2496, 0.9619, 0.5], ["O", "2a", 0, 0, 0], ["F", "4h", 0.0966, 0.6858, 0.5]], "relaxed_in": "r²SCAN+rVV10", "starting_structure": "a guess, made by putting other elements into another crystal's structure, and relaxing or resizing it with learned potentials"}, "ground_state": {"method": "r²SCAN+rVV10", "program": "our DFT code", "energy_above_hull_meV_per_atom": 4, "magnetic_order": "none"}, "notes_on_the_results": {"notes": ["The highest energy at which Cs 5p holds most of the states is −7.71 eV, and the next band begins 3.75 eV above that.", "The rest of the states lies in shells that aren't named, such as most elements' outer s, or in no orbital, as between the atoms. At the conduction-band bottom it is so large that the named shells are a poor description. Most metals' empty p shells aren't projected on, so their neighbours' counts and shares take in part of that weight.", "The remaining notes are on the crystal's structure and ground state.", "Learned potentials relaxed some other structures of this formula and put them higher, and DFT didn't calculate them, so one may still be lower."]}, "run_times": {"this_property": ["Our DFT code, r²SCAN+rVV10 single point with density of states (14 atoms, 72 k-points, 520-point k-mesh for the density of states): 41 s on 16 vCPUs (Intel Xeon)."]}}